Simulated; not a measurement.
{"property": "segregation of a dopant, solute or vacancy to a planar fault", "host": "ZnTe", "host_structure": "zinc-blende", "fault": "intrinsic stacking fault on (1 1 1)", "guest": "interstitial H, at a charge of +1", "series": ["Interstitials at the intrinsic stacking fault on (1 1 1) in zinc-blende ZnTe"], "definition": "A segregation energy is that of the cell with the guest at a site, less that with it at the reference, 12.3 Å from the fault's middle. A negative one means that the fault binds the guest. The cell has a uniform background of opposite charge, and no free carriers. The record is for this charge alone, which needn't be the stable one. The fault is polar: in r²SCAN an electron's potential energy steps by −0.018 eV across it, as the height rises towards the cation face. So a positive guest lies 0.018 eV higher anywhere above the fault, until free carriers screen the step. Its energies are shifted to count from the crystal on the other side, with the repeated cell's own field taken out. Every method takes r²SCAN's step, so they agree more than they otherwise would.", "method": "r²SCAN, with plane waves and PAW, in a fixed periodic cell of 192 sites, in which the faults lie 28 Å apart and the guest 15.0 Å from its images. The learned potential PET-MAD, which knows no charge, relaxed 24 starts, in the empty spheres and bonds near the fault and far from it. r²SCAN relaxed every atom from 15 starts, among them the potential's lowest forms, shaken and without symmetry. The plane waves faded out smoothly about a cutoff of 510 eV, with Gaussian smearing of 0.01 eV, and energies are taken to zero width. The k-mesh was 2×2×1, shifted off Γ. The DFT code's search for lower electronic states ran on each final structure, and included magnetic ones. HSE06 and PBEsol repeated the main sites as single points on r²SCAN's structures, at 480 and 480 eV. The structures were scaled by 0.992 for PBEsol, which brings the pure host to that functional's own volume. There is no spin–orbit coupling, and no vibration or temperature. Neighbours are listed out to 3.23 Å, or to 1.22 times the nearest one's distance if that is more.", "known_errors": "No segregation energy has been checked against a measurement. Wider or longer cells moved ten guests' energies by 0.003 eV (3%) on average, and at most by 0.019. A search with about three times the starts, and harder shakes, changed one of 32 cases drawn at random by over 0.01 eV: an interstitial H, by 0.08. None of those guests had a lone pair.", "segregation_energy_on_the_lowest_site_found_in_the_fault's_own_layers_eV": {"r2SCAN": -0.015, "HSE06": -0.019, "PBEsol": -0.017}, "agreement": "The methods agree on the sign. They span 0.004, or 24% of their mean size.", "sites": [{"height_ang": -0.02, "segregation_energy_eV": {"r2SCAN": 0.005}, "r2SCAN": {"neighbours_ang": "1 Te at 1.682, 1 Zn at 2.024", "bader_charge_e": -0.24, "gap_on_a_mesh_that_misses_the_band_edges_eV": 1.76}}, {"height_ang": -1.26, "segregation_energy_eV": {"r2SCAN": 0.235}, "r2SCAN": {"neighbours_ang": "1 Te at 1.662, 1 Zn at 2.798, 2 Zn at 2.952, 2 Te at 3.069", "bader_charge_e": -0.18, "gap_on_a_mesh_that_misses_the_band_edges_eV": 1.84}}, {"height_ang": 1.8, "segregation_energy_eV": {"r2SCAN": -0.015, "HSE06": -0.019, "PBEsol": -0.017}, "r2SCAN": {"neighbours_ang": "1 Te at 1.684, 1 Zn at 2.042", "bader_charge_e": -0.24, "gap_on_a_mesh_that_misses_the_band_edges_eV": 1.87}}, {"height_ang": 3.52, "segregation_energy_eV": {"r2SCAN": 0.022}, "r2SCAN": {"neighbours_ang": "1 Te at 1.682, 1 Zn at 2.021", "bader_charge_e": -0.24, "gap_on_a_mesh_that_misses_the_band_edges_eV": 1.78}}, {"height_ang": -3.56, "segregation_energy_eV": {"r2SCAN": -0.004}, "r2SCAN": {"neighbours_ang": "1 Te at 1.685, 1 Zn at 2.011", "bader_charge_e": -0.24, "gap_on_a_mesh_that_misses_the_band_edges_eV": 1.8}}, {"height_ang": -4.64, "segregation_energy_eV": {"r2SCAN": 0.311}, "r2SCAN": {"neighbours_ang": "1 Te at 1.661, 1 Zn at 2.852, 2 Zn at 2.866, 1 Te at 3.017, 2 Te at 3.036", "bader_charge_e": -0.17, "gap_on_a_mesh_that_misses_the_band_edges_eV": 1.83}}, {"height_ang": 5.33, "segregation_energy_eV": {"r2SCAN": 0.01}, "r2SCAN": {"neighbours_ang": "1 Te at 1.683, 1 Zn at 2.041", "bader_charge_e": -0.24, "gap_on_a_mesh_that_misses_the_band_edges_eV": 1.87}}, {"height_ang": -11.73, "segregation_energy_eV": {"r2SCAN": 0.322}, "r2SCAN": {"neighbours_ang": "1 Te at 1.661, 1 Zn at 2.823, 2 Zn at 2.878, 1 Te at 2.991, 1 Te at 3.049, 1 Te at 3.054", "bader_charge_e": -0.17, "gap_on_a_mesh_that_misses_the_band_edges_eV": 1.8}}, {"height_ang": 11.86, "segregation_energy_eV": {"r2SCAN": 1.827}, "r2SCAN": {"neighbours_ang": "2 Zn at 1.714, 1 Zn at 2.793, 1 Zn at 2.818, 3 Te at 3.138, 2 Te at 3.152, 1 Te at 3.167", "bader_charge_e": -0.46, "gap_on_a_mesh_that_misses_the_band_edges_eV": 0.0}}, {"height_ang": -12.34, "role": "the reference", "stands_at_eV": 0.0, "r2SCAN": {"neighbours_ang": "1 Te at 1.685, 1 Zn at 2.008", "bader_charge_e": -0.24, "gap_on_a_mesh_that_misses_the_band_edges_eV": 1.81}}, {"height_ang": 14.13, "segregation_energy_eV": {"r2SCAN": 0.023}, "r2SCAN": {"neighbours_ang": "1 Te at 1.685, 1 Zn at 2.007", "bader_charge_e": -0.24, "gap_on_a_mesh_that_misses_the_band_edges_eV": 1.8}}], "clean_fault_r2SCAN": {"energy_mJ_per_m2": 22.3, "expansion_along_the_normal_ang": 0.034, "volume_for_each_site_ang3": 28.61}, "perfect_crystal_r2SCAN": {"space_group": "F-43m (216)", "unstrained_cell_to_which_the_indices_refer": {"a_ang": 6.114, "b_ang": 6.114, "c_ang": 6.114, "alpha": 90.0, "beta": 90.0, "gamma": 90.0}, "bulk_modulus_at_fixed_shape_and_sites_GPa": 50, "unstrained_gap_eV": 1.8}, "structures_r2SCAN": {"about": "The atoms are those nearest the guest, in Å from it, with z along the fault's normal.", "cell_ang": [[12.97, -7.488, 0.0], [0.0, 14.977, 0.0], [0.0, 0.0, 28.275]], "at_a_height_of_1.8_ang": ["H 0.000 0.000 0.000", "Te 0.001 0.000 1.684", "Zn 0.000 0.000 -2.042", "Te -2.224 -1.284 -2.277", "Te 0.001 2.568 -2.277", "Te 2.225 -1.284 -2.277", "Zn -2.296 -1.326 2.270", "Zn 0.001 2.652 2.270", "Zn 2.298 -1.326 2.270", "Te -2.161 -3.762 1.305", "Te -4.339 0.009 1.305", "Te -2.176 3.754 1.306", "Te 2.178 3.754 1.306", "Te 4.340 0.009 1.306", "Te 2.163 -3.762 1.306", "Zn -4.354 0.028 -1.349", "Zn -2.201 3.757 -1.348", "Zn 2.202 3.757 -1.348", "Zn 4.355 0.028 -1.348", "Zn -2.153 -3.785 -1.349", "Zn 2.154 -3.785 -1.348"], "at_the_reference": ["H 0.000 0.000 0.000", "Te 0.001 0.001 1.685", "Zn 0.001 0.001 -2.008", "Te 0.001 -2.561 -2.277", "Te -2.217 1.282 -2.277", "Te 2.219 1.282 -2.277", "Zn -2.298 -1.326 2.261", "Zn 2.300 -1.326 2.261", "Zn 0.001 2.655 2.261", "Te -2.162 -3.759 1.291", "Te 2.164 -3.759 1.291", "Te -4.337 0.007 1.291", "Te 2.175 3.754 1.291", "Te 4.338 0.007 1.291", "Te -2.173 3.754 1.291", "Zn -2.204 -3.751 -1.357", "Zn -4.350 -0.033 -1.357", "Zn 2.206 -3.751 -1.357", "Zn -2.145 3.786 -1.357", "Zn 2.147 3.786 -1.357", "Zn 4.352 -0.033 -1.357"]}, "run_times": ["r²SCAN relaxation of the perfect crystal, in the DFT code (2 atoms): 9 s on 8 vCPUs (AMD EPYC).", "r²SCAN relaxation of a fault, with single points of it and of the perfect crystal, in the DFT code, 2 runs (16 to 28 atoms): 59 to 115 s each on 16 vCPUs (AMD EPYC).", "a search of a guest's sites and forms on the learned potential PET-MAD (192 atoms): 156 s on 16 vCPUs (Intel Xeon).", "r²SCAN runs of the wide cell without a guest, in the DFT code, 2 runs (192 atoms): 71 to 347 s each on 16 vCPUs (Intel Xeon).", "r²SCAN relaxation and single point of a guest at one site, in the DFT code, 15 runs (193 atoms): 795 to 4,761 s each on 16 vCPUs (AMD EPYC, Intel Xeon).", "HSE06 single points on r²SCAN's structures, in the DFT code (193 atoms): 105 s on one H100.", "PBEsol search for the perfect crystal's volume, in the DFT code (2 atoms): 5 s on 8 vCPUs (AMD EPYC).", "PBEsol single points on r²SCAN's structures, in the DFT code, 2 runs (193 atoms): 382 to 395 s each on 16 vCPUs (AMD EPYC, Intel Xeon)."]}